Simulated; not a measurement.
{"series": "Ru clusters on monolayer 1T-SnS₂", "what_changes": "the number of atoms", "about": "These values are gathered from the members' own records, and the series may have further members that aren't given here. A pair of members is compared in the methods that have both. The methods disagree on it if two put it in opposite orders, each by more than any stated margin, and it's otherwise too close to tell if one is within that margin. Signs are counted likewise. A percentage is null where the mean size is within the margin. Agreement between methods doesn't show that they're right.", "quantities": [{"quantity": "heaped less flat, for the whole cluster (positive if flat is lower), in eV", "methods_and_checks": ["Slab DFT in our DFT code, on the lowest flat and heaped clusters that a search with learned potentials and DFT found. Each semilocal method relaxed those, and any hybrid's or VASP's values are single points. A positive binding is a gain. One that breaks or much stretches a bond of the slab counts as reacted, and is used only where no other was found, or where most clusters react. A cluster is heaped if an atom sits on top of others, or stands over 1.2 Å above one and clearly further from the slab, so an upright one counts. Any other is called flat, and can be tilted, puckered or even three-dimensional. Either may be a saddle. This method missed our own marks against measurements. In r²SCAN+rVV10, dimers' binding on metals had a median error of 47% (0.09 eV; always guessing the measured median gives 34%), too strong in 6 of 14, with the right sign in 10 of 11 changes over 0.1 eV. Lone atoms' binding, nearly all on metals, had a median error of 26% (0.53 eV; always guessing the measured median gives 15%), too strong in 21 of 26, with the right sign in 48 of 62 changes over 0.1 eV. Whether the flat cluster of six is the lower gave the observed wetting in 50 of 59 pairs, and wrongly said 'wets' in 9 and 'does not wet' in 0, while guessing that metals alone are wetted gets 50. No nitride, silica or passivated face was among these. The search can miss a form's lowest cluster, and the slab, its mesh or a sheet's cell can be too small. A search of twice the effort from another seed, on 25 random pairs whose surface mostly stays intact, ended over 0.1 eV lower for 8 of 129 structures and as much higher for 1 (by at most 1.2 eV, or 11% of that one's binding against free atoms). It found 6 forms that the first hadn't, and missed 3. With a denser mesh (and a metal one layer thicker) or a wider sheet, the binding per atom of 12 clusters of four against free atoms moved by at most 0.09 eV (2%). Heaped less flat moved by at most 0.11 eV (10% of its mean size), but for one case whose new search missed the lowest heap, by 2.0 eV."], "members": [{"member": "4 atoms", "note": "Its flat form's atoms differ in height by 1.1 Å, so that form isn't a level layer. A reacted structure lies 2.0 eV lower in r²SCAN+rVV10. Its own record lists doubts.", "r²SCAN+rVV10": 1.98, "PBEsol": 1.84, "rev-vdW-DF2": 1.75, "HSE06+D3(BJ)": 2.18}, {"member": "6 atoms", "note": "Its flat form's atoms differ in height by 1.5 Å, so that form isn't a level layer. A reacted structure lies 4.6 eV lower in r²SCAN+rVV10. Its own record lists doubts.", "r²SCAN+rVV10": -1.32, "PBEsol": -0.2, "HSE06+D3(BJ)": -1.46}], "agreement": {"margin": 0.05, "all methods": {"on_each_member's_sign": {"agree": 2, "disagree": 0}, "on_each_pair's_order": {"agree": 1, "disagree": 0}}, "PBEsol against r²SCAN+rVV10": {"on_each_member's_sign": {"agree": 2, "disagree": 0}, "on_each_pair's_order": {"agree": 1, "disagree": 0}, "mean_difference": 0.49, "mean_absolute_difference_as_percent_of_the_mean_size": 38.2, "mean_absolute_difference_in_changes_between_members_as_percent_of_their_mean_size": 38.2}, "HSE06+D3(BJ) against r²SCAN+rVV10": {"on_each_member's_sign": {"agree": 2, "disagree": 0}, "on_each_pair's_order": {"agree": 1, "disagree": 0}, "mean_difference": 0.03, "mean_absolute_difference_as_percent_of_the_mean_size": 10.3, "mean_absolute_difference_in_changes_between_members_as_percent_of_their_mean_size": 10.3}}}, {"quantity": "energy per atom over the bulk metal, in eV", "methods_and_checks": ["Slab DFT in our DFT code, on the lowest flat and heaped clusters that a search with learned potentials and DFT found. Each semilocal method relaxed those, and any hybrid's or VASP's values are single points. A positive binding is a gain. One that breaks or much stretches a bond of the slab counts as reacted, and is used only where no other was found, or where most clusters react. A cluster is heaped if an atom sits on top of others, or stands over 1.2 Å above one and clearly further from the slab, so an upright one counts. Any other is called flat, and can be tilted, puckered or even three-dimensional. Either may be a saddle. This method missed our own marks against measurements. In r²SCAN+rVV10, dimers' binding on metals had a median error of 47% (0.09 eV; always guessing the measured median gives 34%), too strong in 6 of 14, with the right sign in 10 of 11 changes over 0.1 eV. Lone atoms' binding, nearly all on metals, had a median error of 26% (0.53 eV; always guessing the measured median gives 15%), too strong in 21 of 26, with the right sign in 48 of 62 changes over 0.1 eV. Whether the flat cluster of six is the lower gave the observed wetting in 50 of 59 pairs, and wrongly said 'wets' in 9 and 'does not wet' in 0, while guessing that metals alone are wetted gets 50. No nitride, silica or passivated face was among these. The search can miss a form's lowest cluster, and the slab, its mesh or a sheet's cell can be too small. A search of twice the effort from another seed, on 25 random pairs whose surface mostly stays intact, ended over 0.1 eV lower for 8 of 129 structures and as much higher for 1 (by at most 1.2 eV, or 11% of that one's binding against free atoms). It found 6 forms that the first hadn't, and missed 3. With a denser mesh (and a metal one layer thicker) or a wider sheet, the binding per atom of 12 clusters of four against free atoms moved by at most 0.09 eV (2%). Heaped less flat moved by at most 0.11 eV (10% of its mean size), but for one case whose new search missed the lowest heap, by 2.0 eV."], "members": [{"member": "4 atoms", "note": "Its flat form's atoms differ in height by 1.1 Å, so that form isn't a level layer. A reacted structure lies 2.0 eV lower in r²SCAN+rVV10. Its own record lists doubts.", "r²SCAN+rVV10": 1.57, "PBEsol": 1.48, "rev-vdW-DF2": 1.42}, {"member": "5 atoms", "note": "Its flat form's atoms differ in height by 1.8 Å, so that form isn't a level layer. A reacted structure lies 3.8 eV lower in r²SCAN+rVV10. Its own record lists doubts.", "r²SCAN+rVV10": 1.99, "rev-vdW-DF2": 1.8}, {"member": "6 atoms", "note": "Its flat form's atoms differ in height by 1.5 Å, so that form isn't a level layer. A reacted structure lies 4.6 eV lower in r²SCAN+rVV10. Its own record lists doubts.", "r²SCAN+rVV10": 1.95, "PBEsol": 1.82}], "agreement": {"margin": 0.04, "all methods": {"on_each_member's_sign": {"agree": 3, "disagree": 0}, "on_each_pair's_order": {"agree": 2, "disagree": 0}}, "PBEsol against r²SCAN+rVV10": {"on_each_member's_sign": {"agree": 2, "disagree": 0}, "on_each_pair's_order": {"agree": 1, "disagree": 0}, "mean_difference": -0.11, "mean_absolute_difference_as_percent_of_the_mean_size": 6.2, "mean_absolute_difference_in_changes_between_members_as_percent_of_their_mean_size": 10.5}, "rev-vdW-DF2 against r²SCAN+rVV10": {"on_each_member's_sign": {"agree": 2, "disagree": 0}, "on_each_pair's_order": {"agree": 1, "disagree": 0}, "mean_difference": -0.17, "mean_absolute_difference_as_percent_of_the_mean_size": 9.6, "mean_absolute_difference_in_changes_between_members_as_percent_of_their_mean_size": 9.5}}}, {"quantity": "binding of the last atom, against a lone adatom, in eV", "methods_and_checks": ["Slab DFT in our DFT code, on the lowest flat and heaped clusters that a search with learned potentials and DFT found. Each semilocal method relaxed those, and any hybrid's or VASP's values are single points. A positive binding is a gain. One that breaks or much stretches a bond of the slab counts as reacted, and is used only where no other was found, or where most clusters react. A cluster is heaped if an atom sits on top of others, or stands over 1.2 Å above one and clearly further from the slab, so an upright one counts. Any other is called flat, and can be tilted, puckered or even three-dimensional. Either may be a saddle. This method missed our own marks against measurements. In r²SCAN+rVV10, dimers' binding on metals had a median error of 47% (0.09 eV; always guessing the measured median gives 34%), too strong in 6 of 14, with the right sign in 10 of 11 changes over 0.1 eV. Lone atoms' binding, nearly all on metals, had a median error of 26% (0.53 eV; always guessing the measured median gives 15%), too strong in 21 of 26, with the right sign in 48 of 62 changes over 0.1 eV. Whether the flat cluster of six is the lower gave the observed wetting in 50 of 59 pairs, and wrongly said 'wets' in 9 and 'does not wet' in 0, while guessing that metals alone are wetted gets 50. No nitride, silica or passivated face was among these. The search can miss a form's lowest cluster, and the slab, its mesh or a sheet's cell can be too small. A search of twice the effort from another seed, on 25 random pairs whose surface mostly stays intact, ended over 0.1 eV lower for 8 of 129 structures and as much higher for 1 (by at most 1.2 eV, or 11% of that one's binding against free atoms). It found 6 forms that the first hadn't, and missed 3. With a denser mesh (and a metal one layer thicker) or a wider sheet, the binding per atom of 12 clusters of four against free atoms moved by at most 0.09 eV (2%). Heaped less flat moved by at most 0.11 eV (10% of its mean size), but for one case whose new search missed the lowest heap, by 2.0 eV."], "members": [{"member": "5 atoms", "note": "Its flat form's atoms differ in height by 1.8 Å, so that form isn't a level layer. A reacted structure lies 3.8 eV lower in r²SCAN+rVV10. Its own record lists doubts.", "r²SCAN+rVV10": -1.81, "rev-vdW-DF2": -1.8}, {"member": "6 atoms", "note": "Its flat form's atoms differ in height by 1.5 Å, so that form isn't a level layer. A reacted structure lies 4.6 eV lower in r²SCAN+rVV10. Its own record lists doubts.", "r²SCAN+rVV10": 0.16}]}]}